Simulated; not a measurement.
{"material": "Fm-3m LaSb(100) on R-3m MgCN₂(01-12)", "family": "metals on semiconductors and insulators", "design": {"substrate": "MgCN2", "film": "LaSb", "fit": 1}, "method": "One abrupt interface between two stoichiometric slabs in vacuum, at 0 K, with the film strained to the substrate. Indices are on the axes of each space group's standard setting. Each crystal was relaxed beforehand in r²SCAN+rVV10 in VASP. The learned potential PET-MAD ranked its faces and endings, and with D3 chose the arrangement, and but for magnetic metals and some other magnets set the film's thinning and inner displacements and each slab's far face, which DFT holds as they are. r²SCAN+rVV10 in our DFT code (PAW, 480 eV, dipole correction) relaxed up to 6 Å on each side of the interface, and the same atoms of each slab alone, for up to three pairs of endings. The values are those of the pair with the highest work of separation less the cost of its two cuts, which is the potential's less what the bare slabs gain in DFT. Band edges are those of the unstrained bulk crystals in HSE06, plus any spin–orbit shift from r²SCAN in VASP, lined up by the atoms' potentials in each slab's middle, and followed to the interface along any field there.", "check_against_measurements": {"summary": "The barriers were compared with published measurements on 249 pairs, whatever face was measured and with a pair's two barriers related by its measured gap, and were 0.45 eV off for electrons and 0.53 for holes (root mean square), with the largest misses on wide gaps. Their differences between two substrates under one metal beat predicting none, though for electrons only narrowly without the gaps of over 5 eV, but those between two metals on one substrate didn't: they were 0.44 eV off against 0.38, though 70% of those measured at 0.2 eV or more had the right sign. The works were compared with those of 62 pairs, mostly from liquid drops on ceramics or glass and then raised by 28% (the median by which the solid metals' calculated surface energies exceed their liquids' measured surface tensions), and were 0.76 J/m² too high on average, most of all on nitrides, SiC and diamond, and their differences were worse than predicting none (1.04 against 0.54 J/m²). The dipole is unchecked. Where two metals' barriers were calculated to differ by 0.65 eV or more, the measured difference was typically a third of that, so a ranking of metals is the calculation's, and may not hold in real contacts. The 25 electron barriers that were calculated at 0.6 eV or less, with 1.5 eV or more for holes, were 0.5 eV too low on average. About a fifth of the library was added after this comparison: most of its magnets, ordered alloys and semimetals, every crystal of over 24 atoms, and those with Pr, Nd or a noble gas. Eleven electron barriers with those metals, seven of them Cr's, were then 0.77 eV off, or 0.43 without Cr on BN, which was 2.2 eV too low. Three more were stopped unfinished.", "properties": {"electron barrier": {"bar": "missed, with an error in a change of substrate of 0.63 eV, against a bar of 0.40 and 1.31 for predicting no change", "least_change_taken_as_resolved": "0.65 eV"}, "hole barrier": {"bar": "missed, with an error in a change of substrate of 0.80 eV, against a bar of 0.40 and 1.71 for predicting no change", "least_change_taken_as_resolved": "0.8 eV"}}, "failed": {"a barrier's change between two metals on one substrate": "an error of 0.44 eV, against a bar of 0.40 and 0.38 for predicting no change", "work of separation": "an error in a change of 1.04 J/m², against a bar of 0.45 and 0.54 for predicting no change"}}, "known_limit": "Against measurements of liquid metals on crystals with a gap, this method's works of separation did worse than predicting no change. They are those of ideal, clean faces, and can be many times the measured ones, above all on diamond, SiC and nitrides. Our DFT code often warns that a k-mesh, which is shifted off Γ, lacks the crystal's symmetry. For 107 bulk crystals with that warning, the HSE06 gaps were within 0.1 eV of VASP's. Its effect on the slabs is untested.", "warnings": ["Nothing tests how far the two crystals would react in time, or whether this interface could be grown. Other faces, endings or oxygen contents can give very different values."], "caution": "Some of these results are doubtful; see the notes after them.", "substrate": {"formula": "MgCN2", "space_group": "R-3m", "lattice_lengths_A": [3.243, 3.243, 14.116], "face": "(01-12)", "cells_in_the_ending": 1, "outer_planes_before_relaxing": "N, MgC at 0.5 Å, N at 0.9 Å, N at 2.6 Å", "on_the_relaxed_bare_face": "each element's outermost atom lies at a depth of 0.0 Å for N, 0.3 Å for C and 0.5 Å for Mg", "hse06_gap_eV": 5.03, "r2scan_rvv10_gap_without_spin_orbit_coupling_eV": 4.21, "spin_orbit_coupling_included": false, "bare_ionisation_energy_eV": 6.16, "bare_electron_affinity_eV": 1.13}, "film": {"formula": "LaSb", "space_group": "Fm-3m", "lattice_lengths_A": [6.539, 6.539, 6.539], "face": "(100)", "cells_in_the_ending": 1, "outer_planes_before_relaxing": "LaSb, LaSb at 3.3 Å", "on_the_relaxed_bare_face": "each element's outermost atom lies at a depth of 0.0 Å for Sb and 0.1 Å for La", "note": "The lattice lengths are the unstrained crystal's, and the bare levels the strained film's.", "bare_work_function_eV": 3.94}, "fit": "3 cells of LaSb(100) on 4 of MgCN₂(01-12), with [001] along [2-1-10], in 65.7 Å² and 136 atoms; the film is strained by +3.3% and −0.8% in the plane and +0.0% along its normal", "values": {"electron_barrier_eV": 1.95, "hole_barrier_eV": 3.08, "work_of_separation_J_per_m2": 0.51, "shortest_distance_across_A": 2.73, "interface_dipole_eV": 0.86}, "standard_errors": {"electron_barrier_eV": 0.06, "hole_barrier_eV": 0.06, "interface_dipole_eV": 0.06}, "definitions": {"electron_barrier_eV": "The substrate's conduction edge less the Fermi level.", "hole_barrier_eV": "The Fermi level less the substrate's valence edge.", "work_of_separation_J_per_m2": "The energy to part the interface into two relaxed slabs, with the film still strained.", "shortest_distance_across_A": "The shortest distance between an atom of the substrate and one of the film.", "interface_dipole_eV": "How far joining raises the film's levels against the substrate's, from where a common vacuum level puts them.", "standard_errors": "Rough allowances for tied endings, a field in a slab, charge in r²SCAN's bands or a semimetal's gap on the k-mesh. They aren't statistical, and leave out the method's own error."}, "search": ["the learned potential PET-MAD, with D3's dispersion, relaxed 32 placings, and has a work of separation of 0.57 J/m² for this one", "MgCN₂ ends, before relaxing and in one cell of its face, in N, MgC at 0.5 Å, N at 0.9 Å, N at 2.6 Å", "LaSb ends, before relaxing and in one cell of its face, in LaSb, LaSb at 3.3 Å"], "other_endings": [], "bonding": "shortest distance across 2.73 Å (La–N, the film's atom first); contacts within 1.17 times their covalent radii and 0.7 Å of both atoms' shortest: La–N 4.6 per nm² at 2.73–2.85 Å, La–C 1.5 per nm² at 3.29 Å", "structure": {"cell_A": [[-6.486, 0.0, 0.0], [-3.243, -10.128, 0.0], [0.0, 0.0, 43.2]], "symbols": "N Mg C N N Mg C N N Mg C N N Mg C N N Mg C N N Mg C N N Mg C N N Mg C N N Mg C N N Mg C N N Mg C N N Mg C N N Mg C N N Mg C N N Mg C N N Mg C N N Mg C N N Mg C N N Mg C N N Mg C N N Mg C N N Mg C N N Mg C N N Mg C N N Mg C N N Mg C N N Mg C N N Mg C N La Sb La Sb La Sb La Sb La Sb La Sb La Sb La Sb La Sb La Sb La Sb La Sb", "substrate_atoms": 112, "positions_from_the_learned_potential_A": [[-4.87, -2.59, 7.0], [-3.24, -1.28, 7.44], [-4.86, -3.75, 7.33], [-4.86, -4.93, 7.7], [-3.24, -1.51, 9.57], [-4.87, -0.12, 9.94], [-6.49, -2.65, 9.99], [-6.49, -3.8, 10.4], [-4.86, -0.48, 12.12], [-6.49, -4.15, 12.57], [-4.86, -1.62, 12.57], [-4.86, -2.76, 13.03], [-3.24, -4.51, 14.73], [-4.86, -3.11, 15.18], [-3.24, -0.58, 15.18], [-6.49, -1.72, 15.63], [-4.86, -3.47, 17.34], [-6.49, -2.08, 17.79], [-4.86, -4.61, 17.79], [-4.86, -0.68, 18.24], [-3.26, -2.37, 20.02], [-4.86, -0.97, 20.28], [-6.48, -3.53, 20.38], [-6.49, -4.7, 20.75], [-4.87, -1.11, 23.76], [-6.47, -4.83, 22.87], [-4.86, -2.3, 23.37], [-4.86, -3.44, 23.0], [-1.62, -2.59, 7.0], [-6.49, -1.28, 7.44], [-1.62, -3.75, 7.33], [-1.62, -4.93, 7.7], [-6.49, -1.51, 9.57], [-1.62, -0.12, 9.94], [-3.24, -2.65, 9.99], [-3.24, -3.8, 10.4], [-1.62, -0.48, 12.12], [-3.24, -4.15, 12.57], [-1.62, -1.62, 12.57], [-1.62, -2.76, 13.03], [-6.49, -4.51, 14.73], [-1.62, -3.11, 15.18], [-6.49, -0.58, 15.18], [-3.24, -1.72, 15.63], [-1.62, -3.47, 17.34], [-3.24, -2.08, 17.79], [-1.62, -4.61, 17.79], [-1.62, -0.68, 18.24], [-6.47, -2.37, 20.02], [-1.62, -1.01, 20.45], [-3.25, -3.53, 20.38], [-3.23, -4.69, 20.75], [-1.62, -1.29, 22.78], [-3.26, -4.83, 22.87], [-1.62, -2.42, 23.25], [-1.62, -3.58, 23.67], [-4.87, -7.65, 7.0], [-3.24, -6.35, 7.44], [-4.86, -8.81, 7.33], [-4.86, -10.0, 7.7], [-3.24, -6.57, 9.57], [-4.87, -5.18, 9.94], [-6.49, -7.72, 9.99], [-6.49, -8.87, 10.4], [-4.86, -5.55, 12.12], [-6.49, -9.22, 12.57], [-4.86, -6.69, 12.57], [-4.86, -7.82, 13.03], [-3.24, -9.57, 14.73], [-4.86, -8.18, 15.18], [-3.24, -5.65, 15.18], [-6.49, -6.79, 15.63], [-4.86, -8.53, 17.34], [-6.49, -7.14, 17.79], [-4.86, -9.67, 17.79], [-4.86, -5.75, 18.24], [-3.24, -7.52, 20.04], [-4.86, -6.09, 20.37], [-6.5, -8.65, 20.48], [-6.5, -9.8, 20.93], [-4.86, -6.3, 22.66], [-6.49, -9.92, 23.1], [-4.86, -7.42, 23.14], [-4.86, -8.54, 23.65], [-8.11, -7.65, 7.0], [-6.49, -6.35, 7.44], [-8.11, -8.81, 7.33], [-8.11, -10.0, 7.7], [-6.49, -6.57, 9.57], [-8.11, -5.18, 9.94], [-3.24, -7.72, 9.99], [-3.24, -8.87, 10.4], [-8.11, -5.55, 12.12], [-3.24, -9.22, 12.57], [-8.11, -6.69, 12.57], [-8.11, -7.82, 13.03], [-6.49, -9.57, 14.73], [-8.11, -8.18, 15.18], [-6.49, -5.65, 15.18], [-3.24, -6.79, 15.63], [-8.11, -8.53, 17.34], [-3.24, -7.14, 17.79], [-8.11, -9.67, 17.79], [-8.11, -5.75, 18.24], [-6.49, -7.52, 20.04], [-8.11, -6.08, 20.39], [-3.23, -8.65, 20.48], [-3.23, -9.8, 20.93], [-8.11, -6.17, 22.71], [-3.24, -9.92, 23.1], [-8.11, -7.39, 22.94], [-8.11, -8.57, 23.14], [-8.1, -7.85, 36.03], [-4.86, -7.85, 36.2], [-4.86, -7.85, 32.93], [-8.11, -7.85, 32.89], [-8.1, -7.83, 29.64], [-4.86, -7.84, 29.68], [-4.86, -7.9, 26.36], [-8.11, -7.84, 26.47], [-1.62, -1.09, 36.03], [-4.86, -1.09, 36.2], [-4.86, -1.1, 32.93], [-1.62, -1.1, 32.89], [-1.62, -1.09, 29.65], [-4.86, -1.1, 29.7], [-4.86, -1.05, 26.42], [-1.62, -1.04, 26.47], [-4.86, -4.47, 36.03], [-1.62, -4.47, 36.2], [-1.62, -4.47, 32.93], [-4.87, -4.47, 32.89], [-4.86, -4.48, 29.59], [-1.62, -4.45, 29.64], [-1.62, -4.4, 26.31], [-4.86, -4.54, 26.34]], "relaxed_positions_A": [[-4.87, -2.59, 7.0], [-3.24, -1.28, 7.44], [-4.86, -3.75, 7.33], [-4.86, -4.93, 7.7], [-3.24, -1.51, 9.57], [-4.87, -0.12, 9.94], [-6.49, -2.65, 9.99], [-6.49, -3.8, 10.4], [-4.86, -0.48, 12.12], [-6.49, -4.15, 12.57], [-4.86, -1.62, 12.57], [-4.86, -2.76, 13.03], [-3.24, -4.51, 14.73], [-4.86, -3.11, 15.18], [-3.24, -0.58, 15.18], [-6.49, -1.72, 15.63], [-4.86, -3.47, 17.34], [-6.49, -2.08, 17.79], [-4.86, -4.61, 17.79], [-4.86, -0.68, 18.24], [-3.26, -2.37, 19.98], [-4.86, -0.99, 20.32], [-6.48, -3.54, 20.36], [-6.5, -4.69, 20.73], [-4.86, -1.08, 23.63], [-6.45, -4.82, 22.92], [-4.86, -2.26, 23.24], [-4.86, -3.4, 22.84], [-1.62, -2.59, 7.0], [-6.49, -1.28, 7.44], [-1.62, -3.75, 7.33], [-1.62, -4.93, 7.7], [-6.49, -1.51, 9.57], [-1.62, -0.12, 9.94], [-3.24, -2.65, 9.99], [-3.24, -3.8, 10.4], [-1.62, -0.48, 12.12], [-3.24, -4.15, 12.57], [-1.62, -1.62, 12.57], [-1.62, -2.76, 13.03], [-6.49, -4.51, 14.73], [-1.62, -3.11, 15.18], [-6.49, -0.58, 15.18], [-3.24, -1.72, 15.63], [-1.62, -3.47, 17.34], [-3.24, -2.08, 17.79], [-1.62, -4.61, 17.79], [-1.62, -0.68, 18.24], [-6.47, -2.37, 19.98], [-1.62, -1.02, 20.48], [-3.25, -3.54, 20.36], [-3.23, -4.69, 20.73], [-1.62, -1.27, 22.68], [-3.28, -4.82, 22.92], [-1.62, -2.4, 23.16], [-1.62, -3.55, 23.6], [-4.87, -7.65, 7.0], [-3.24, -6.35, 7.44], [-4.86, -8.81, 7.33], [-4.86, -10.0, 7.7], [-3.24, -6.57, 9.57], [-4.87, -5.18, 9.94], [-6.49, -7.72, 9.99], [-6.49, -8.87, 10.4], [-4.86, -5.55, 12.12], [-6.49, -9.22, 12.57], [-4.86, -6.69, 12.57], [-4.86, -7.82, 13.03], [-3.24, -9.57, 14.73], [-4.86, -8.18, 15.18], [-3.24, -5.65, 15.18], [-6.49, -6.79, 15.63], [-4.86, -8.53, 17.34], [-6.49, -7.14, 17.79], [-4.86, -9.67, 17.79], [-4.86, -5.75, 18.24], [-3.24, -7.52, 19.99], [-4.86, -6.09, 20.4], [-6.5, -8.65, 20.44], [-6.5, -9.79, 20.9], [-4.86, -6.28, 22.58], [-6.47, -9.9, 23.13], [-4.86, -7.41, 23.06], [-4.86, -8.53, 23.56], [-8.11, -7.65, 7.0], [-6.49, -6.35, 7.44], [-8.11, -8.81, 7.33], [-8.11, -10.0, 7.7], [-6.49, -6.57, 9.57], [-8.11, -5.18, 9.94], [-3.24, -7.72, 9.99], [-3.24, -8.87, 10.4], [-8.11, -5.55, 12.12], [-3.24, -9.22, 12.57], [-8.11, -6.69, 12.57], [-8.11, -7.82, 13.03], [-6.49, -9.57, 14.73], [-8.11, -8.18, 15.18], [-6.49, -5.65, 15.18], [-3.24, -6.79, 15.63], [-8.11, -8.53, 17.34], [-3.24, -7.14, 17.79], [-8.11, -9.67, 17.79], [-8.11, -5.75, 18.24], [-6.49, -7.52, 19.99], [-8.11, -6.08, 20.43], [-3.23, -8.65, 20.44], [-3.22, -9.79, 20.9], [-8.11, -6.15, 22.66], [-3.26, -9.9, 23.13], [-8.11, -7.37, 22.87], [-8.11, -8.55, 23.05], [-8.1, -7.79, 35.92], [-4.86, -7.79, 36.09], [-4.86, -7.8, 32.82], [-8.11, -7.8, 32.78], [-8.11, -7.79, 29.54], [-4.86, -7.79, 29.57], [-4.86, -7.83, 26.32], [-8.11, -7.78, 26.32], [-1.62, -1.04, 35.92], [-4.86, -1.04, 36.09], [-4.86, -1.04, 32.82], [-1.62, -1.04, 32.78], [-1.62, -1.03, 29.54], [-4.86, -1.07, 29.57], [-4.86, -1.01, 26.36], [-1.62, -0.98, 26.28], [-4.86, -4.42, 35.92], [-1.62, -4.42, 36.09], [-1.62, -4.42, 32.82], [-4.87, -4.42, 32.78], [-4.86, -4.43, 29.5], [-1.62, -4.4, 29.52], [-1.62, -4.38, 26.28], [-4.87, -4.49, 26.12]], "largest_force_eV_per_A": 0.079}, "notes_on_the_results": {"warnings": ["LaSb has few states at its Fermi level, which its faces, strain or doping can therefore move, and it's calculated without spin–orbit coupling. On this k-mesh its slab shows a gap of 0.12 eV, within which that level is unsure, and the standard errors allow half of it."]}, "run_times": ["structure search with the learned potential PET-MAD and D3 (136 atoms): 481 s on 16 vCPUs (AMD EPYC).", "r²SCAN+rVV10 potentials and edges of a bulk crystal in our DFT code (4 atoms): 4 s on 16 vCPUs (AMD EPYC).", "HSE06 band edges of a bulk crystal in our DFT code (4 atoms): 6 s on 16 vCPUs (AMD EPYC).", "r²SCAN+rVV10 relaxation of a slab in our DFT code, 3 runs (24 to 136 atoms): 27 to 723 s each on 16 vCPUs (AMD EPYC, Intel Xeon).", "r²SCAN+rVV10 single point of a slab in our DFT code (136 atoms): 286 s on 60 vCPUs (Intel Xeon).", "r²SCAN+rVV10 single point of a slab in our DFT code, 2 runs (24 to 112 atoms): 148 to 266 s each on 16 vCPUs (Intel Xeon)."]}